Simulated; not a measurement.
{"formula": "CaY2PtO6", "space_group": "P2_1/c", "property": "elastic stiffness", "method": {"name": "r²SCAN, from the stresses under strains of about 1% with the atoms relaxed, at 0 K", "program": "dft", "known_error": "In our tests of r²SCAN on semiconductors and insulators without moments, the bulk modulus was typically 6% from the measured one (167 crystals), and the shear modulus 4%, mostly too high (57)."}, "notes": ["The constants are the independent ones, in Voigt's notation, with x along a and y in the plane of a and b.", "The first three moduli are a polycrystal's, as Hill's means of Reuss's and Voigt's bounds, and they give the sound speeds and the Debye temperature. The hydrostatic bulk modulus is a single crystal's, in the limit of zero pressure. The minimum conductivity is Cahill's estimate of what vibrations alone would carry in the same solid fully disordered, at high temperature, and isn't the crystal's.", "An elastically stable crystal can still have unstable vibrations.", "The values leave out spin–orbit coupling.", "The remaining notes are on the crystal's structure and ground state.", "In our tests on compounds of Rh, Ir, Pd, Pt or Au with oxygen or a halogen, the gap in r²SCAN was typically 30 to 50% narrower than HSE06's, which may itself be too wide."], "values": {"bulk_modulus_GPa": 151, "shear_modulus_GPa": 58.1, "young_modulus_GPa": 154, "poisson_ratio": 0.33, "elastically_stable": true, "elastic_constants_GPa": {"C11": 243, "C12": 131, "C13": 99.6, "C22": 276, "C23": 114, "C33": 189, "C44": 60.8, "C55": 37.5, "C66": 88.6, "C15": 8.2, "C25": 26.8, "C35": 5.0, "C46": 3.1}, "density_g_per_cm3": 6.68, "hydrostatic_bulk_modulus_GPa": 146, "bulk_modulus_bounds_GPa": [146, 155], "shear_modulus_bounds_GPa": [54.6, 61.6], "universal_anisotropy_index": 0.7, "bulk_over_shear_modulus": 2.59, "young_moduli_along_x_y_z_GPa": [166, 168, 129], "linear_compressibilities_along_x_y_z_per_TPa": [2.0, 1.44, 3.42], "longitudinal_sound_speed_km_per_s": 5.84, "transverse_sound_speed_km_per_s": 2.95, "mean_sound_speed_km_per_s": 3.31, "debye_temperature_K": 423, "minimum_lattice_thermal_conductivity_W_per_m_K": 1.2}, "structure": {"cell": {"a": 5.464, "b": 5.833, "c": 9.645, "beta": 124.56}, "sites": [["Ca", "2a", 0, 0, 0], ["Y", "4e", 0.2663, 0.0662, 0.7436], ["Pt", "2d", 0.5, 0, 0.5], ["O", "4e", 0.1279, 0.0734, 0.2694], ["O", "4e", 0.2555, 0.6775, 0.0589], ["O", "4e", 0.4121, 0.2095, 0.0812]], "relaxed_in": "r²SCAN", "starting_structure": "a guess, made by putting other elements into a known structure and scaling its cell"}, "ground_state": {"method": "r²SCAN", "program": "dft", "energy_above_hull_meV_per_atom": 67, "magnetic_order": "none"}, "run_times": {"this_property": ["r²SCAN relaxation in a fixed cell for the elastic constants, 9 runs (20 atoms, 72 k-points): from 7 s (1 step) to 24 s (6 steps) on 16 vCPUs (AMD EPYC), summing to 2.6 min."]}}